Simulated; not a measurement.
{"formula": "Fe4Co8GaGe3", "space_group": "R-3m", "property": "Bader charges", "method": {"name": "r²SCAN, with Bader's analysis of the density", "program": "our DFT code", "known_error": "In our tests on over 100 crystals, our DFT code's and VASP's mean charges of an element differed by 0.01 e in the median, and by about 0.3 e at most, in perchlorates, where our DFT code's match a calculation with all the electrons."}, "notes": ["Sites are numbered by element in the order of the structure's list, and are given only where an element's atoms differ by 0.05 e or more.", "A Bader charge is not an oxidation state: in a salt it's usually smaller, and in an alloy it also counts how the atoms share the space.", "Our own script averages the atoms' charges, and gives any maximum of the density on a bond between two like atoms of a non-metal or metalloid to those atoms.", "Electrons between the atoms, as in an electride, count as an atom's unless the density has a maximum there.", "The remaining notes are on the crystal's structure and ground state.", "r²SCAN can give a metal moments that are too large, or that the real one lacks, and can choose the wrong order."], "structure": {"cell": {"a": 4.026, "c": 39.42}, "sites": [["Fe", "6c", 0, 0, 0.1249], ["Fe", "6c", 0, 0, 0.3743], ["Co", "6c", 0, 0, 0.0632], ["Co", "6c", 0, 0, 0.1876], ["Co", "6c", 0, 0, 0.312], ["Co", "6c", 0, 0, 0.4376], ["Ga", "3a", 0, 0, 0], ["Ge", "3b", 0, 0, 0.5], ["Ge", "6c", 0, 0, 0.2503]], "relaxed_in": "r²SCAN", "starting_structure": "a guess, made by putting other elements into another crystal's structure, and relaxing or resizing it with learned potentials"}, "values": {"mean_charges_e": {"Fe": 0.42, "Co": -0.19, "Ga": 0.21, "Ge": -0.11}, "charges_of_unlike_sites_e": {"Fe1": 0.45, "Fe2": 0.4, "Co1": -0.2, "Co2": -0.17, "Co3": -0.25, "Co4": -0.16}, "mean_basin_volumes_Å3": {"Fe": 10.4, "Co": 11.4, "Ga": 11.7, "Ge": 13.3}}, "ground_state": {"method": "r²SCAN", "program": "our DFT code", "energy_above_hull_meV_per_atom": 0, "magnetic_order": "ferromagnetic"}, "run_times": {"this_property": ["Our DFT code, r²SCAN single point with Bader charges (16 atoms, 1,352 k-points, spin-polarised): 1.8 min on 16 vCPUs (AMD EPYC)."]}}